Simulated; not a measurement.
{"subject": "Segregation of Ga to the Σ9 (221)[1-10] symmetric tilt boundary of Mo (bcc)", "series": ["Guests at the Σ9 (221)[1-10] symmetric tilt boundary of Mo (bcc), in which the guest changes", "Ga at the grain boundaries of Mo (bcc), in which the boundary changes", "Ga at the Σ9 (221)[1-10] symmetric tilt boundary of bcc metals, in which the host changes"], "method": "Plane-wave PAW r²SCAN, at a cutoff of 450 eV, with no spin–orbit coupling, zero-point energy or entropy. The periodic cell has 144 sites and one guest for every 0.89 nm² of the boundary, 9.5 Å from its images. Its size is fixed, and its second boundary, whose atoms are held, is 12.9 Å away. The learned potential PET-MAD proposed forms at the boundary from 30 starts. r²SCAN relaxed 7 of those forms, mostly the likeliest to be lowest. The perfect crystal, in a cell of 128 sites, was searched likewise. The starts had the guest both on sites and in holes, and an atom that it replaces goes to the perfect crystal. A guest beside a vacancy wasn't tried, and a large one may lie lower there. Relaxations ran to 0.015 eV/Å, looser than the program's default, on 4 k-points with a Gaussian smearing of 0.25 eV. Each energy is a single point on 26 k-points, at a smearing of 0.15 eV, with a search for lower electronic states, extrapolated to no smearing. In those the program solves a few k-points and interpolates to the rest, which isn't its default, and the search's trials take a coarser mesh. The other cells' meshes are about as dense. The other methods are such single points on r²SCAN's lowest structures, scaled to their own volume of Mo: PBEsol (300 eV, lengths × 0.9932) and RPBE (300 eV, lengths × 1.008). Neighbours are an element's atoms up to 1.25 times as far as its nearest. A segregation energy is a form's energy less that of the guest's lowest form in the perfect crystal, so a negative one means that the boundary binds it. Whether the guest would dissolve or precipitate isn't tested.", "known_errors": "In our tests on 14 cases in metals, twice the area moved the lowest segregation energy by 0.04 eV on average (6% of the mean size, and at most 0.20 eV), and the change in the work of separation by 0.05 eV on average (5% of the mean size, and at most 0.39 eV). Harder searches on other potentials found a form over 0.05 eV lower, in the bulk or at the boundary, in none of 40 random cases, and on the faces in 1 of 40.", "lab_check": "This sort missed its lab check, of segregation energies in metals. Differences between guests' enthalpies in one metal were off by 0.43 eV, or 139% of their measured size. The median of three of our higher-energy boundaries stood for a polycrystal. Ours is the lowest site's energy at 0 K, while a measurement is made hot, and averages over many sites.", "clean_boundary": {"method": "r²SCAN", "crystal": "bcc", "sigma": 9, "disorientation_deg": 38.94, "energy_J_m2": 2.258, "excess_volume_A": 0.25, "work_of_separation_J_m2": 4.32, "roomiest_hole_radius_A": 2.11, "roomiest_hole_radius_in_the_bulk_A": 1.76, "repeat_in_coincidence_cells": 1, "found_by": "A search of 2,427 trials on interatomic potentials, ranked by the learned PET-MAD, varied the grains' slide, the boundary's number of atoms and its repeat, at the crystal's composition. r²SCAN relaxed the lowest candidates, and this is the lowest of those that ended soundly, or the simplest that ties with it. Another form lies within 3% of its energy."}, "in_the_perfect_crystal": [{"form": "in place of Mo", "r²SCAN": {"site_without_the_guest": {"neighbours": "14 Mo at a mean 2.91 Å", "Voronoi_volume_A3": 15.6}, "guest_to_neighbours_A": {"Mo": [2.76, 2.76, 2.76, 2.76, 2.76, 2.76, 2.76, 2.76, 3.11, 3.11, 3.11, 3.11, 3.11, 3.11]}, "guest_Voronoi_volume_A3": 15.9, "largest_move_of_the_host_A": 0.04, "guest_Bader_charge_e": -0.21}}], "at_the_boundary": [{"form": "in place of Mo, 0.5 Å from the plane (the tightest site)", "such_places_per_nm2": 3.36, "r²SCAN": {"site_without_the_guest": {"neighbours": "10 Mo at a mean 2.74 Å", "Voronoi_volume_A3": 14.9}, "guest_to_neighbours_A": {"Mo": [2.45, 2.49, 2.58, 2.71, 2.74, 2.74, 2.85, 2.85, 2.87, 2.87, 3.06]}, "guest_Voronoi_volume_A3": 14.7, "largest_move_of_the_host_A": 0.07, "guest_Bader_charge_e": -0.45, "segregation_energy_eV": -0.99}}, {"form": "in place of Mo, 0.8 Å from the plane", "such_places_per_nm2": 3.36, "r²SCAN": {"site_without_the_guest": {"neighbours": "11 Mo at a mean 2.83 Å", "Voronoi_volume_A3": 16.2}, "guest_to_neighbours_A": {"Mo": [2.56, 2.58, 2.67, 2.8, 2.8, 2.8, 2.88, 2.95, 2.95, 3.03, 3.03]}, "guest_Voronoi_volume_A3": 16.3, "largest_move_of_the_host_A": 0.1, "guest_Bader_charge_e": -0.43, "segregation_energy_eV": -0.64}}, {"form": "interstitial, 0.7 Å from the plane", "such_places_per_nm2": 3.36, "r²SCAN": {"nearest_site_of_the_clean_cell_A": 1.76, "guest_to_neighbours_A": {"Mo": [2.38, 2.44, 2.51, 2.71, 2.71, 2.77, 2.79, 2.79, 2.82, 2.82]}, "guest_Voronoi_volume_A3": 14.1, "largest_move_of_the_host_A": 0.63, "guest_Bader_charge_e": -0.43, "segregation_energy_eV": -0.51}}, {"form": "in place of Mo, 1.8 Å from the plane", "such_places_per_nm2": 3.36, "r²SCAN": {"site_without_the_guest": {"neighbours": "7 Mo at a mean 2.68 Å", "Voronoi_volume_A3": 16.2}, "guest_to_neighbours_A": {"Mo": [2.46, 2.52, 2.57, 2.7, 2.7, 2.85, 2.85, 2.86, 2.86]}, "guest_Voronoi_volume_A3": 15.6, "largest_move_of_the_host_A": 0.25, "guest_Bader_charge_e": -0.34, "segregation_energy_eV": -0.48}}, {"form": "in place of Mo, 2.3 Å from the plane", "such_places_per_nm2": 3.36, "r²SCAN": {"site_without_the_guest": {"neighbours": "13 Mo at a mean 2.91 Å", "Voronoi_volume_A3": 16.4}, "guest_to_neighbours_A": {"Mo": [2.74, 2.76, 2.76, 2.78, 2.81, 2.81, 2.82, 2.83, 2.83, 3.13, 3.16, 3.18, 3.18, 3.27]}, "guest_Voronoi_volume_A3": 16.5, "largest_move_of_the_host_A": 0.06, "guest_Bader_charge_e": -0.17, "segregation_energy_eV": -0.4}}, {"form": "in place of Mo, 1.0 Å from the plane (the roomiest site)", "such_places_per_nm2": 3.36, "r²SCAN": {"site_without_the_guest": {"neighbours": "13 Mo at a mean 3.01 Å", "Voronoi_volume_A3": 18.6}, "guest_to_neighbours_A": {"Mo": [2.77, 2.78, 2.79, 2.79, 2.98, 2.98, 2.99, 3.03, 3.04, 3.18, 3.32, 3.36, 3.36]}, "guest_Voronoi_volume_A3": 19.0, "largest_move_of_the_host_A": 0.06, "guest_Bader_charge_e": -0.08, "segregation_energy_eV": -0.31}}], "lowest_form": {"segregation_energy_eV": {"r²SCAN": -0.99, "PBEsol": -0.81, "RPBE": -0.8}, "agreement": "The methods agree on the sign. In r²SCAN, PBEsol and RPBE the boundary binds the guest. They span 0.19 eV, or 19% of the largest."}, "cohesion": {"method": "The cell is parted at the weakest cut that was found for the clean boundary (others may be as weak) by 13 Å of vacuum, with a dipole correction, and relaxed. The change in the work of separation is the guest's energy on the faces less that in its lowest form at the boundary (Rice and Wang's measure), so a positive one strengthens it and a negative one embrittles it. This is ideal brittle parting, with no plasticity, and it matters only as far as the guest gathers there. r²SCAN relaxed 3 of the potential's forms on the faces. Some places that would also draw an added Mo atom out of the perfect crystal aren't counted for an added guest.", "lab_check": "This sort passed its lab check, of the sign of a guest's effect on cohesion in metals. Most of those measurements are loose, and the size of the change is unchecked.", "with_the_guest_in_its_lowest_form_on_or_just_under_either_face": {"form": "in place of Mo, in the outermost plane of a face", "r²SCAN": {"site_without_the_guest": {"neighbours": "6 Mo at a mean 2.73 Å"}, "guest_to_neighbours_A": {"Mo": [2.62, 2.75, 2.77, 2.77, 2.97, 2.97, 2.99]}, "largest_move_of_the_host_A": 0.1, "guest_Bader_charge_e": -0.29, "change_in_work_function_eV": 0.17, "segregation_energy_eV": -1.63}, "change_in_work_of_separation_eV_per_guest": {"r²SCAN": -0.64, "PBEsol": -0.84, "RPBE": -0.78}, "at_this_coverage": {"r²SCAN": {"J_m2": -0.11, "percent_of_the_clean_work": -2.7}}, "agreement": "The methods agree on the sign. In r²SCAN, PBEsol and RPBE it lowers the work of separation of the boundary. They span 0.20 eV, or 24% of the largest."}, "with_the_guest_left_where_that_cut_finds_it": "the same form"}, "structure": {"about": "The lowest form at the boundary, relaxed in r²SCAN, in Å, from the guest outwards. The boundary is normal to z.", "cell": [[6.684, 6.684, 0.0], [-6.684, 6.684, 0.0], [0.0, 0.0, 25.712]], "atoms": "Ga 0.00 0.00 0.00; Mo 0.00 0.68 -2.35; Mo 0.00 0.88 2.33; Mo 0.00 -2.23 1.28; Mo 0.00 -2.39 -1.28; Mo -2.24 1.58 0.05; Mo 2.24 1.58 0.05; Mo -2.19 -0.91 -1.58; Mo 2.19 -0.91 -1.58; Mo -2.18 -0.68 1.73; Mo 2.18 -0.68 1.73; Mo 0.00 3.03 0.45; Mo -2.22 2.12 -2.71; Mo 2.22 2.12 -2.71; Mo 0.00 -1.60 -3.78; Mo 0.00 -1.41 3.86; Mo 2.22 2.32 2.74; Mo -2.22 2.32 2.74; Mo 2.26 -3.61 0.43; Mo -2.26 -3.61 0.43; Mo -4.45 0.05 0.02; Mo 4.45 0.05 0.02; Mo 0.00 3.61 -3.19; Mo -2.23 -0.13 -4.28; Mo 2.23 -0.13 -4.28; Mo 2.22 0.09 4.36; Mo -2.23 0.09 4.36; Mo 2.24 -2.88 3.29; Mo -2.24 -2.88 3.29; Mo -2.23 -3.08 -3.21; Mo 2.23 -3.08 -3.21; Mo -2.25 4.30 -1.29; Mo 2.25 4.30 -1.29; Mo 0.00 1.38 -4.83; Mo 0.00 3.80 3.29; Mo -4.46 0.70 -2.31; Mo 4.46 0.70 -2.31; Mo 4.46 0.87 2.33; Mo -4.46 0.87 2.33; Mo 0.00 -5.12 0.03; Mo 0.00 1.59 4.88; Mo 4.47 -2.20 1.29; Mo -4.47 -2.20 1.29; Mo 0.00 -4.37 2.75; Mo 0.00 -4.57 -2.72; Mo 0.00 5.76 -1.61; Mo -4.45 -1.60 -3.76; Mo 4.45 -1.60 -3.76; Mo 4.44 -1.40 3.85; Mo -4.44 -1.40 3.85; Mo 0.00 5.99 1.76; Mo 0.00 -0.86 -6.39; Mo -2.22 2.85 -5.34; Mo 2.23 2.85 -5.34; Mo 0.00 -0.64 6.46; Mo 0.00 -3.61 5.40; Mo 0.00 -3.84 -5.34; Mo 2.22 3.07 5.41; Mo -2.23 3.07 5.41; Mo 2.23 -2.13 5.93; Mo -2.23 -2.13 5.93; Mo -2.23 -2.34 -5.86; Mo 2.23 -2.34 -5.86; Mo -4.45 1.37 -4.82; Mo 4.45 1.37 -4.82; Mo 4.46 1.59 4.87; Mo -4.46 1.59 4.87; Mo 0.00 4.34 -5.86; Mo 2.23 0.63 -6.92; Mo -2.23 0.63 -6.92; Mo -2.23 0.85 6.98; Mo 2.23 0.85 6.98; Mo 0.00 4.56 5.92; Mo 0.00 2.11 -7.44; Mo 0.00 6.55 -4.28; Mo -4.45 -0.86 -6.39; Mo 4.46 -0.86 -6.39; Mo 0.00 2.34 7.51; Mo 4.45 -0.64 6.46; Mo -4.45 -0.64 6.46; Mo 0.00 -6.60 4.37; Mo 0.00 -2.86 8.02; Mo 0.00 -3.09 -7.97; Mo -2.23 -1.60 -8.49; Mo 2.23 -1.60 -8.49; Mo -4.45 2.11 -7.44; Mo 4.46 2.11 -7.44; Mo 2.23 -4.34 7.50; Mo -2.23 -4.34 7.50; Mo 2.23 -1.36 8.57; Mo -2.23 -1.37 8.57; Mo 0.00 -0.09 -8.99; Mo -2.23 3.60 -7.97; Mo 2.23 3.60 -7.97; Mo 0.00 0.11 9.08; Mo 0.00 -5.84 6.99; Mo -2.23 3.82 8.02; Mo 2.23 3.82 8.02; Mo 0.00 -6.05 -6.92; Mo 0.00 5.09 -8.49; Mo -2.23 1.38 -9.56; Mo 2.23 1.37 -9.56; Mo 2.23 1.59 9.65; Mo -2.23 1.59 9.65; Mo 4.46 -0.09 -8.99; Mo -4.46 -0.09 -8.99; Mo 0.00 5.32 8.57; Mo 4.45 0.11 9.08; Mo -4.46 0.11 9.08; Mo 0.00 2.86 -10.11; Mo 0.00 3.08 10.13; Mo 0.00 -2.17 10.54; Mo 0.00 -2.38 -10.53; Mo 0.00 -5.09 9.65; Mo 0.00 -5.31 -9.56; Mo 2.23 -3.60 10.13; Mo -2.23 -3.60 10.13; Mo -2.23 -3.83 -10.11; Mo 2.23 -3.83 -10.11; Mo 2.23 -0.82 -11.08; Mo -2.23 -0.82 -11.08; Mo -2.23 -0.56 11.26; Mo 2.23 -0.56 11.26; Mo -2.23 4.30 -10.53; Mo 2.23 4.30 -10.53; Mo 0.00 0.92 11.56; Mo 0.00 0.70 -11.58; Mo -4.46 -2.17 10.54; Mo 4.46 -2.17 10.54; Mo -4.46 0.92 11.56; Mo 4.46 0.92 11.56; Mo -4.46 0.69 -11.58; Mo 4.46 0.70 -11.58; Mo 0.00 5.87 -11.08; Mo -2.23 2.10 -12.40; Mo 2.23 2.10 -12.40; Mo 0.00 6.12 11.26; Mo 0.00 -1.56 -12.84; Mo 0.00 -4.58 -12.40; Mo 0.00 3.62 -12.82; Mo -2.23 -3.07 -12.82; Mo 2.23 -3.07 -12.82; Mo -4.46 -1.55 -12.84; Mo 4.46 -1.55 -12.84"}, "run_times": ["relaxations with the learned potential PET-MAD, which propose the guest's sites, 3 runs (128 to 144 atoms): 77 to 129 s each on 16 vCPUs (AMD EPYC, Intel Xeon).", "r²SCAN relaxation, 14 runs (128 to 145 atoms): 177 to 861 s each on 8 vCPUs (AMD EPYC, AMD EPYC 9755, Intel Xeon).", "r²SCAN single point, with a search for lower electronic states, in the DFT code, 9 runs (128 to 145 atoms): 340 to 1,599 s each on 16 vCPUs (AMD EPYC, Intel Xeon, Intel Xeon 6975P-C).", "PBEsol stresses of the perfect crystal, for its lattice, in the DFT code (1 atoms): 5 s on 16 vCPUs (AMD EPYC).", "PBEsol single point, with a search for lower electronic states, in the DFT code, 4 runs (128 to 144 atoms): 144 to 1,765 s each on 16 vCPUs (AMD EPYC, Intel Xeon).", "RPBE stresses of the perfect crystal, for its lattice, in the DFT code (1 atoms): 4 s on 16 vCPUs (AMD EPYC).", "RPBE single point, with a search for lower electronic states, in the DFT code, 4 runs (128 to 144 atoms): 100 to 889 s each on 16 vCPUs (AMD EPYC, AMD EPYC 9755, Intel Xeon).", "PBEsol single point, with a search for lower electronic states, in the DFT code, 2 runs (144 atoms): 23 to 28 s each on one H200.", "RPBE single point, with a search for lower electronic states, in the DFT code, 2 runs (144 atoms): 20 to 29 s each on one H200.", "r²SCAN relaxation, in which at least one calculation stopped for want of memory: 480 s on 8 vCPUs (AMD EPYC).", "r²SCAN relaxation (144 atoms): 19 s on one H200.", "r²SCAN relaxation, 4 runs (144 atoms): 328 to 906 s each on 16 vCPUs (AMD EPYC, AMD EPYC 9755, Intel Xeon 6975P-C).", "r²SCAN single point, with a search for lower electronic states, in the DFT code (144 atoms): 61 s on one H200.", "r²SCAN single point, with a search for lower electronic states, in the DFT code (144 atoms): 70 s on one H100."]}